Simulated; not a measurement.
{"material": "F-43m VFeSb(110) on Pna2₁ LiB₃O₅(100)", "family": "junctions of semiconductors and insulators", "design": {"substrate": "LiB3O5", "film": "VFeSb", "fit": 1}, "method": "One abrupt interface between two stoichiometric slabs in vacuum, at 0 K, with the film strained to the substrate. Indices are on the axes of each space group's standard setting. Each crystal was relaxed beforehand in r²SCAN+rVV10 in VASP. The learned potential PET-MAD ranked its faces and endings, and with D3 chose the arrangement, and but for magnetic metals and some other magnets set the film's thinning and inner displacements and each slab's far face, which DFT holds as they are. r²SCAN+rVV10 in our DFT code (PAW, 480 eV, dipole correction) relaxed up to 6 Å on each side of the interface, and the same atoms of each slab alone, for up to three pairs of endings. The values are those of the pair with the highest work of separation less the cost of its two cuts, which is the potential's less what the bare slabs gain in DFT. Band edges are those of the unstrained bulk crystals in HSE06, plus any spin–orbit shift from r²SCAN in VASP, lined up by the atoms' potentials in each slab's middle, and followed to the interface along any field there.", "check_against_measurements": {"summary": "The valence offsets were compared with published measurements on 103 pairs, whatever face was measured, and the conduction offsets on 40, many of them derived from measured gaps. They were 0.91 and 0.93 eV off (root mean square). Half of the valence offsets were within 0.38 eV, but 19 missed by over 1 eV, and the worst by 3.9 eV. Sorted afterwards, those with a face that is said to be made neutral by a partly filled plane, or with a warning of a field, did no better than predicting no change, and those with a gap of over 6 eV were about 1.2 eV off. The work and the dipole are unchecked. About a fifth of the library was added after this comparison: most of its magnets, ordered alloys and semimetals, every crystal of over 24 atoms, and those with Pr, Nd or a noble gas.", "properties": {"valence offset": {"bar": "missed, with a mean error in a change of 0.92 eV, against a bar of 0.35 and 1.76 for predicting no change", "least_change_taken_as_resolved": "0.95 eV"}, "conduction offset": {"bar": "missed, with a mean error in a change of 0.70 eV, against a bar of 0.35 and 1.42 for predicting no change", "least_change_taken_as_resolved": "0.95 eV"}}}, "known_limit": "Our DFT code often warns that a k-mesh, which is shifted off Γ, lacks the crystal's symmetry. For 107 bulk crystals with that warning, the HSE06 gaps were within 0.1 eV of VASP's. Its effect on the slabs is untested.", "warnings": ["Only those faces of LiB₃O₅ that have small cells were tried, so it may have one of lower energy.", "Nothing tests how far the two crystals would react in time, or whether this interface could be grown. Other faces, endings or oxygen contents can give very different values."], "caution": "Some of these results are doubtful; see the notes after them.", "substrate": {"formula": "LiB3O5", "space_group": "Pna2_1", "lattice_lengths_A": [8.302, 7.328, 5.168], "face": "(100)", "cells_in_the_ending": 1, "outer_planes_before_relaxing": "LiO, B at 1.1 Å, O₂ at 1.6 Å, BO at 2.3 Å (the cut goes through a plane of LiO₂, and leaves it partly filled, with LiO)", "on_the_relaxed_bare_face": "each element's outermost atom lies at a depth of 0.0 Å for O, 0.2 Å for Li and 0.9 Å for B", "hse06_gap_eV": 8.42, "r2scan_rvv10_gap_without_spin_orbit_coupling_eV": 7.15, "spin_orbit_coupling_included": false, "bare_ionisation_energy_eV": 9.12, "bare_electron_affinity_eV": 0.7}, "film": {"formula": "VFeSb", "space_group": "F-43m", "lattice_lengths_A": [5.738, 5.738, 5.738], "face": "(110)", "cells_in_the_ending": 1, "outer_planes_before_relaxing": "VFeSb, VFeSb at 2.0 Å", "on_the_relaxed_bare_face": "each element's outermost atom lies at a depth of 0.0 Å for Sb, 0.4 Å for V and 0.5 Å for Fe", "note": "The lattice lengths are the unstrained crystal's, and the bare levels the strained film's.", "hse06_gap_eV": 1.44, "r2scan_rvv10_gap_without_spin_orbit_coupling_eV": 0.6, "spin_orbit_coupling_included": true, "bare_ionisation_energy_eV": 4.93, "bare_electron_affinity_eV": 3.48}, "fit": "3 cells of VFeSb(110) on 2 of LiB₃O₅(100), with [1-1-2] along [010], in 75.7 Å² and 279 atoms; the film is strained by +4.3% and +4.0% in the plane and −3.9% along its normal", "values": {"valence_offset_eV": 5.44, "conduction_offset_eV": -1.54, "work_of_separation_J_per_m2": 0.95, "shortest_distance_across_A": 1.96, "interface_dipole_eV": 1.25, "alignment": "straddling (type I), with the lower conduction edge in VFeSb and the higher valence edge in VFeSb"}, "standard_errors": {}, "definitions": {"valence_offset_eV": "The film's valence edge less the substrate's.", "conduction_offset_eV": "The film's conduction edge less the substrate's.", "work_of_separation_J_per_m2": "The energy to part the interface into two relaxed slabs, with the film still strained.", "shortest_distance_across_A": "The shortest distance between an atom of the substrate and one of the film.", "interface_dipole_eV": "How far joining raises the film's levels against the substrate's, from where a common vacuum level puts them."}, "search": ["the learned potential PET-MAD, with D3's dispersion, relaxed 64 placings of 2 pairs of endings, and has a work of separation of 1.14 J/m² for this one", "LiB₃O₅ ends, before relaxing and in one cell of its face, in LiO, B at 1.1 Å, O₂ at 1.6 Å, BO at 2.3 Å (the cut goes through a plane of LiO₂, and leaves it partly filled, with LiO)", "VFeSb ends, before relaxing and in one cell of its face, in VFeSb, VFeSb at 2.0 Å"], "other_endings": ["in the same DFT with LiB₃O₅ ending in O, B at 0.4 Å, BO at 0.7 Å, LiO₂ at 1.2 Å (the cut goes through a plane of O₂, and leaves it partly filled, with O), which ranks 0.13 J/m² behind: valence offset +4.56 eV, conduction offset −2.41 eV, dipole +0.62 eV and work of separation 0.75 J/m², with a bare ionisation energy of 8.87 eV for LiB₃O₅ and V–O nearest across (its joined cell's furthest atom, of O, moved 1.35 Å; less sure, for next to no gap in the joined cell, states deep in a bare slab's gap and a rearranged joined cell)"], "bonding": "shortest distance across 1.96 Å (V–O, the film's atom first); contacts within 1.17 times their covalent radii and 0.7 Å of both atoms' shortest: V–O 2.6 per nm² at 1.96–1.98 Å, Fe–O 2.6 per nm² at 2.08 Å, Fe–B 1.3 per nm² at 2.25 Å, Fe–Li 1.3 per nm² at 2.52 Å, Sb–Li 2.6 per nm² at 3.00–3.07 Å", "structure": {"cell_A": [[0.0, 7.328, 0.0], [-10.336, 0.0, 0.0], [0.0, 0.0, 57.6]], "symbols": "O Li B O O O B B O O B B O O O Li O B B O Li O O O B B O O B B O O O Li O B B O Li O O O B B O O B B O O O Li O B B O Li O O O B B O O B B O O O Li O B B O Li O O O B B O O B B O O O B Li O O Li B O O O B B O O B B O O O Li O B B O Li O O O B B O O B B O O O Li O B B O Li O O O B B O O B B O O O Li O B B O Li O O O B B O O B B O O O Li O B B O Li O O O B B O O B B O O O B Li O V Fe Sb V Fe Sb V Fe Sb V Fe Sb V Fe Sb V Fe Sb V Fe Sb V Fe Sb V Fe Sb V Fe Sb V Fe Sb V Fe Sb V Fe Sb V Fe Sb V Fe Sb V Fe Sb V Fe Sb V Fe Sb V Fe Sb V Fe Sb V Fe Sb V Fe Sb V Fe Sb V Fe Sb V Fe Sb V Fe Sb V Fe Sb V Fe Sb V Fe Sb V Fe Sb V Fe Sb V Fe Sb V Fe Sb", "substrate_atoms": 180, "positions_from_the_learned_potential_A": [[-1.38, 5.81, 6.76], [-2.83, 4.88, 6.98], [-0.55, 6.18, 7.66], [-4.42, 5.59, 7.84], [-0.82, 7.16, 8.67], [-2.86, 4.62, 9.22], [-3.78, 5.57, 9.05], [-5.23, 7.32, 9.77], [-4.08, 6.55, 10.0], [-1.37, 3.0, 10.12], [-2.29, 4.1, 10.45], [-1.44, 1.83, 10.73], [-0.4, 0.89, 10.75], [-1.54, 5.19, 11.13], [-3.35, 3.66, 11.37], [-2.71, 6.78, 11.46], [-2.51, 1.44, 11.52], [-3.36, 2.47, 11.98], [-0.75, 4.88, 12.19], [-5.02, 5.87, 12.6], [-0.0, 0.51, 12.84], [-0.78, 3.7, 12.85], [-4.15, 2.16, 13.06], [-2.94, 6.41, 13.4], [-3.95, 5.49, 13.4], [-4.89, 3.25, 13.75], [-3.95, 4.33, 14.11], [-1.36, 0.67, 14.26], [-2.31, 6.91, 14.62], [-1.37, 1.83, 14.96], [-0.35, 2.75, 14.97], [-1.56, 5.82, 15.27], [-3.37, 0.03, 15.53], [-2.59, 4.15, 15.55], [-2.44, 2.2, 15.77], [-3.34, 1.21, 16.18], [-0.76, 6.12, 16.34], [-5.02, 5.13, 16.75], [-0.01, 3.17, 16.96], [-0.78, 7.3, 16.98], [-4.14, 1.51, 17.24], [-2.94, 4.58, 17.55], [-3.95, 5.5, 17.55], [-4.89, 0.42, 17.9], [-3.95, 6.66, 18.26], [-1.36, 2.99, 18.41], [-2.31, 4.08, 18.77], [-1.37, 1.83, 19.12], [-0.35, 0.92, 19.12], [-1.56, 5.17, 19.43], [-3.37, 3.64, 19.68], [-2.59, 6.84, 19.7], [-2.44, 1.47, 19.92], [-3.34, 2.45, 20.33], [-0.76, 4.88, 20.49], [-5.02, 5.86, 20.9], [-0.01, 0.49, 21.12], [-0.78, 3.69, 21.14], [-4.14, 2.15, 21.39], [-2.94, 6.41, 21.7], [-3.95, 5.49, 21.7], [-4.89, 3.25, 22.05], [-3.95, 4.33, 22.41], [-1.36, 0.67, 22.56], [-2.31, 6.91, 22.92], [-1.37, 1.83, 23.27], [-0.35, 2.75, 23.27], [-1.48, 5.86, 23.61], [-3.35, 0.01, 23.86], [-2.44, 4.15, 23.62], [-2.44, 2.2, 24.06], [-3.32, 1.21, 24.47], [-0.72, 6.17, 24.69], [-5.1, 5.08, 25.11], [-10.22, 3.21, 25.06], [-0.78, 0.02, 25.36], [-4.13, 1.51, 25.54], [-2.91, 4.59, 25.65], [-3.98, 5.49, 25.81], [-4.87, 0.41, 26.16], [-3.95, 6.61, 26.55], [-1.33, 3.02, 26.54], [-2.44, 3.83, 26.67], [-0.94, 2.26, 27.65], [-0.29, 1.1, 27.51], [-3.08, 3.94, 27.87], [-1.28, 2.77, 28.9], [-2.32, 3.7, 28.99], [-9.91, 0.09, 29.08], [-2.53, 4.39, 30.1], [-6.55, 5.81, 6.76], [-8.0, 4.88, 6.98], [-5.72, 6.18, 7.66], [-9.59, 5.59, 7.84], [-5.99, 7.16, 8.67], [-8.03, 4.62, 9.22], [-8.95, 5.57, 9.05], [-0.06, 7.32, 9.77], [-9.25, 6.55, 10.0], [-6.54, 3.0, 10.12], [-7.46, 4.1, 10.45], [-6.61, 1.83, 10.73], [-5.57, 0.89, 10.75], [-6.71, 5.19, 11.13], [-8.52, 3.66, 11.37], [-7.87, 6.78, 11.46], [-7.68, 1.44, 11.52], [-8.53, 2.47, 11.98], [-5.91, 4.88, 12.19], [-10.19, 5.87, 12.6], [-5.17, 0.51, 12.84], [-5.95, 3.7, 12.85], [-9.31, 2.16, 13.06], [-8.1, 6.41, 13.4], [-9.12, 5.49, 13.4], [-10.06, 3.25, 13.75], [-9.11, 4.33, 14.11], [-6.53, 0.67, 14.26], [-7.48, 6.91, 14.62], [-6.53, 1.83, 14.96], [-5.52, 2.75, 14.97], [-6.73, 5.82, 15.27], [-8.53, 0.03, 15.53], [-7.76, 4.15, 15.55], [-7.61, 2.2, 15.77], [-8.51, 1.21, 16.18], [-5.92, 6.12, 16.34], [-10.19, 5.13, 16.75], [-5.18, 3.17, 16.96], [-5.95, 7.3, 16.98], [-9.31, 1.51, 17.24], [-8.1, 4.58, 17.55], [-9.12, 5.5, 17.55], [-10.06, 0.42, 17.9], [-9.11, 6.66, 18.26], [-6.53, 2.99, 18.41], [-7.48, 4.08, 18.77], [-6.53, 1.83, 19.12], [-5.52, 0.92, 19.12], [-6.73, 5.17, 19.43], [-8.53, 3.64, 19.68], [-7.76, 6.84, 19.7], [-7.61, 1.47, 19.92], [-8.51, 2.45, 20.33], [-5.92, 4.88, 20.49], [-10.19, 5.86, 20.9], [-5.18, 0.49, 21.12], [-5.95, 3.69, 21.14], [-9.31, 2.15, 21.39], [-8.1, 6.41, 21.7], [-9.12, 5.49, 21.7], [-10.06, 3.25, 22.05], [-9.11, 4.33, 22.41], [-6.53, 0.67, 22.56], [-7.48, 6.91, 22.92], [-6.53, 1.83, 23.27], [-5.52, 2.75, 23.27], [-6.72, 5.82, 23.59], [-8.51, 0.03, 23.86], [-7.37, 4.08, 23.15], [-7.58, 2.21, 24.09], [-8.47, 1.21, 24.5], [-5.95, 6.1, 24.66], [-10.16, 5.18, 25.16], [-5.36, 3.09, 25.22], [-5.94, 7.3, 25.28], [-9.26, 1.52, 25.58], [-8.15, 4.61, 26.23], [-9.18, 5.54, 26.08], [-10.08, 0.49, 26.26], [-9.22, 6.71, 26.75], [-6.68, 2.85, 26.85], [-7.83, 3.61, 27.09], [-6.48, 1.69, 27.62], [-5.42, 0.87, 27.43], [-8.63, 3.34, 28.16], [-7.37, 1.36, 28.6], [-8.36, 2.27, 29.01], [-4.43, 7.16, 28.69], [-9.24, 1.79, 29.93], [-0.18, 2.68, 50.44], [-1.05, 5.13, 50.43], [-1.92, 0.23, 50.84], [-0.28, 6.22, 48.81], [-1.04, 1.47, 48.74], [-8.89, 1.34, 48.62], [-0.26, 2.59, 46.71], [-1.08, 5.08, 46.69], [-1.99, 0.13, 46.8], [-0.28, 6.22, 44.8], [-1.1, 1.4, 44.8], [-8.9, 1.32, 44.8], [-0.28, 2.55, 42.86], [-1.1, 5.07, 42.85], [-2.01, 0.1, 42.85], [-0.28, 6.22, 40.91], [-1.1, 1.4, 40.9], [-8.9, 1.32, 40.9], [-0.28, 2.55, 38.96], [-1.1, 5.07, 38.95], [-2.01, 0.1, 38.95], [-0.28, 6.22, 37.01], [-1.1, 1.4, 37.0], [-8.9, 1.32, 37.0], [-0.27, 2.57, 35.08], [-1.09, 5.07, 35.11], [-1.98, 0.13, 35.0], [-0.26, 6.22, 33.0], [-1.07, 1.45, 33.01], [-8.91, 1.32, 33.19], [-0.14, 2.7, 31.23], [-1.04, 5.09, 31.33], [-2.02, 0.18, 31.02], [-7.08, 0.24, 50.44], [-7.94, 2.69, 50.43], [-8.81, 5.12, 50.84], [-7.17, 3.78, 48.81], [-7.93, 6.36, 48.74], [-5.44, 6.22, 48.62], [-7.15, 0.14, 46.71], [-7.97, 2.64, 46.69], [-8.88, 5.02, 46.8], [-7.17, 3.77, 44.8], [-7.99, 6.29, 44.8], [-5.46, 6.21, 44.8], [-7.17, 0.11, 42.86], [-7.99, 2.62, 42.85], [-8.9, 4.99, 42.85], [-7.17, 3.77, 40.91], [-7.99, 6.29, 40.9], [-5.46, 6.21, 40.9], [-7.17, 0.11, 38.96], [-7.99, 2.62, 38.95], [-8.9, 4.99, 38.95], [-7.17, 3.77, 37.01], [-7.99, 6.29, 37.0], [-5.46, 6.21, 37.0], [-7.16, 0.14, 35.11], [-7.99, 2.64, 35.11], [-8.9, 5.01, 35.02], [-7.17, 3.8, 33.04], [-7.96, 6.34, 33.08], [-5.49, 6.19, 33.24], [-7.0, 0.21, 31.32], [-8.02, 2.66, 31.34], [-8.78, 5.16, 30.98], [-3.63, 5.12, 50.44], [-4.5, 0.25, 50.43], [-5.36, 2.68, 50.84], [-3.72, 1.34, 48.81], [-4.49, 3.91, 48.74], [-2.0, 3.78, 48.62], [-3.7, 5.03, 46.71], [-4.53, 0.2, 46.69], [-5.43, 2.58, 46.8], [-3.72, 1.33, 44.8], [-4.54, 3.85, 44.8], [-2.01, 3.77, 44.8], [-3.72, 4.99, 42.86], [-4.54, 0.18, 42.85], [-5.46, 2.54, 42.85], [-3.72, 1.33, 40.91], [-4.54, 3.85, 40.9], [-2.01, 3.77, 40.9], [-3.72, 4.99, 38.96], [-4.54, 0.18, 38.95], [-5.46, 2.54, 38.95], [-3.72, 1.33, 37.01], [-4.54, 3.85, 37.0], [-2.01, 3.77, 37.0], [-3.7, 5.01, 35.09], [-4.52, 0.2, 35.12], [-5.45, 2.56, 35.03], [-3.74, 1.35, 33.03], [-4.52, 3.88, 33.07], [-2.0, 3.77, 33.18], [-3.72, 5.21, 31.38], [-4.61, 0.14, 31.36], [-5.43, 2.63, 31.01]], "relaxed_positions_A": [[-1.38, 5.81, 6.76], [-2.83, 4.88, 6.98], [-0.55, 6.18, 7.66], [-4.42, 5.59, 7.84], [-0.82, 7.16, 8.67], [-2.86, 4.62, 9.22], [-3.78, 5.57, 9.05], [-5.23, 7.32, 9.77], [-4.08, 6.55, 10.0], [-1.37, 3.0, 10.12], [-2.29, 4.1, 10.45], [-1.44, 1.83, 10.73], [-0.4, 0.89, 10.75], [-1.54, 5.19, 11.13], [-3.35, 3.66, 11.37], [-2.71, 6.78, 11.46], [-2.51, 1.44, 11.52], [-3.36, 2.47, 11.98], [-0.75, 4.88, 12.19], [-5.02, 5.87, 12.6], [-0.0, 0.51, 12.84], [-0.78, 3.7, 12.85], [-4.15, 2.16, 13.06], [-2.94, 6.41, 13.4], [-3.95, 5.49, 13.4], [-4.89, 3.25, 13.75], [-3.95, 4.33, 14.11], [-1.36, 0.67, 14.26], [-2.31, 6.91, 14.62], [-1.37, 1.83, 14.96], [-0.35, 2.75, 14.97], [-1.56, 5.82, 15.27], [-3.37, 0.03, 15.53], [-2.59, 4.15, 15.55], [-2.44, 2.2, 15.77], [-3.34, 1.21, 16.18], [-0.76, 6.12, 16.34], [-5.02, 5.13, 16.75], [-0.01, 3.17, 16.96], [-0.78, 7.3, 16.98], [-4.14, 1.51, 17.24], [-2.94, 4.58, 17.55], [-3.95, 5.5, 17.55], [-4.89, 0.42, 17.9], [-3.95, 6.66, 18.26], [-1.36, 2.99, 18.41], [-2.31, 4.08, 18.77], [-1.37, 1.83, 19.12], [-0.35, 0.92, 19.12], [-1.56, 5.17, 19.43], [-3.37, 3.64, 19.68], [-2.59, 6.84, 19.7], [-2.44, 1.47, 19.92], [-3.34, 2.45, 20.33], [-0.76, 4.88, 20.49], [-5.02, 5.86, 20.9], [-0.01, 0.49, 21.12], [-0.78, 3.69, 21.14], [-4.14, 2.15, 21.39], [-2.94, 6.41, 21.7], [-3.95, 5.49, 21.7], [-4.89, 3.25, 22.05], [-3.95, 4.33, 22.41], [-1.36, 0.67, 22.56], [-2.31, 6.91, 22.92], [-1.37, 1.83, 23.27], [-0.35, 2.75, 23.27], [-1.52, 5.84, 23.59], [-3.36, 0.03, 23.83], [-2.53, 4.16, 23.74], [-2.45, 2.2, 24.05], [-3.33, 1.21, 24.48], [-0.74, 6.14, 24.68], [-5.11, 5.08, 25.12], [-10.35, 3.15, 25.18], [-0.79, -0.01, 25.33], [-4.13, 1.52, 25.54], [-2.93, 4.57, 25.69], [-3.99, 5.48, 25.83], [-4.88, 0.4, 26.18], [-3.95, 6.63, 26.51], [-1.37, 2.97, 26.56], [-2.48, 3.79, 26.73], [-1.01, 2.14, 27.66], [-0.3, 1.01, 27.49], [-3.13, 3.88, 27.9], [-1.44, 2.55, 28.89], [-2.38, 3.58, 29.04], [-9.97, 0.19, 29.38], [-2.46, 4.32, 30.11], [-6.55, 5.81, 6.76], [-8.0, 4.88, 6.98], [-5.72, 6.18, 7.66], [-9.59, 5.59, 7.84], [-5.99, 7.16, 8.67], [-8.03, 4.62, 9.22], [-8.95, 5.57, 9.05], [-0.06, 7.32, 9.77], [-9.25, 6.55, 10.0], [-6.54, 3.0, 10.12], [-7.46, 4.1, 10.45], [-6.61, 1.83, 10.73], [-5.57, 0.89, 10.75], [-6.71, 5.19, 11.13], [-8.52, 3.66, 11.37], [-7.87, 6.78, 11.46], [-7.68, 1.44, 11.52], [-8.53, 2.47, 11.98], [-5.91, 4.88, 12.19], [-10.19, 5.87, 12.6], [-5.17, 0.51, 12.84], [-5.95, 3.7, 12.85], [-9.31, 2.16, 13.06], [-8.1, 6.41, 13.4], [-9.12, 5.49, 13.4], [-10.06, 3.25, 13.75], [-9.11, 4.33, 14.11], [-6.53, 0.67, 14.26], [-7.48, 6.91, 14.62], [-6.53, 1.83, 14.96], [-5.52, 2.75, 14.97], [-6.73, 5.82, 15.27], [-8.53, 0.03, 15.53], [-7.76, 4.15, 15.55], [-7.61, 2.2, 15.77], [-8.51, 1.21, 16.18], [-5.92, 6.12, 16.34], [-10.19, 5.13, 16.75], [-5.18, 3.17, 16.96], [-5.95, 7.3, 16.98], [-9.31, 1.51, 17.24], [-8.1, 4.58, 17.55], [-9.12, 5.5, 17.55], [-10.06, 0.42, 17.9], [-9.11, 6.66, 18.26], [-6.53, 2.99, 18.41], [-7.48, 4.08, 18.77], [-6.53, 1.83, 19.12], [-5.52, 0.92, 19.12], [-6.73, 5.17, 19.43], [-8.53, 3.64, 19.68], [-7.76, 6.84, 19.7], [-7.61, 1.47, 19.92], [-8.51, 2.45, 20.33], [-5.92, 4.88, 20.49], [-10.19, 5.86, 20.9], [-5.18, 0.49, 21.12], [-5.95, 3.69, 21.14], [-9.31, 2.15, 21.39], [-8.1, 6.41, 21.7], [-9.12, 5.49, 21.7], [-10.06, 3.25, 22.05], [-9.11, 4.33, 22.41], [-6.53, 0.67, 22.56], [-7.48, 6.91, 22.92], [-6.53, 1.83, 23.27], [-5.52, 2.75, 23.27], [-6.75, 5.81, 23.59], [-8.54, 0.03, 23.83], [-7.8, 4.17, 23.87], [-7.59, 2.2, 24.09], [-8.49, 1.2, 24.5], [-5.96, 6.1, 24.66], [-10.2, 5.13, 25.13], [-5.34, 3.09, 25.3], [-5.93, 7.31, 25.25], [-9.29, 1.51, 25.55], [-8.15, 4.54, 26.06], [-9.18, 5.49, 26.01], [-10.07, 0.44, 26.27], [-9.18, 6.67, 26.64], [-6.65, 2.85, 26.81], [-7.81, 3.61, 27.04], [-6.49, 1.71, 27.64], [-5.45, 0.86, 27.42], [-8.6, 3.44, 28.11], [-7.38, 1.45, 28.61], [-8.29, 2.44, 29.11], [-4.71, 7.13, 28.86], [-9.3, 1.95, 29.91], [-0.13, 2.8, 50.45], [-1.0, 5.25, 50.43], [-1.86, 0.36, 50.85], [-0.22, 6.34, 48.81], [-0.99, 1.59, 48.75], [-8.83, 1.46, 48.63], [-0.2, 2.71, 46.71], [-1.03, 5.21, 46.69], [-1.93, 0.26, 46.8], [-0.22, 6.34, 44.81], [-1.04, 1.52, 44.81], [-8.85, 1.44, 44.81], [-0.22, 2.67, 42.86], [-1.04, 5.19, 42.86], [-1.96, 0.22, 42.86], [-0.22, 6.34, 40.91], [-1.04, 1.52, 40.91], [-8.85, 1.44, 40.91], [-0.22, 2.67, 38.96], [-1.04, 5.19, 38.96], [-1.96, 0.22, 38.96], [-0.22, 6.34, 37.01], [-1.04, 1.52, 37.01], [-8.85, 1.44, 37.01], [-0.21, 2.7, 35.08], [-1.04, 5.18, 35.09], [-1.93, 0.25, 34.99], [-0.15, 6.29, 33.01], [-1.03, 1.55, 32.97], [-8.86, 1.4, 33.18], [-0.0, 2.91, 31.3], [-0.96, 5.16, 31.28], [-2.11, 0.11, 31.18], [-7.02, 0.36, 50.45], [-7.89, 2.81, 50.43], [-8.75, 5.24, 50.85], [-7.11, 3.9, 48.81], [-7.88, 6.48, 48.75], [-5.39, 6.34, 48.63], [-7.09, 0.27, 46.71], [-7.92, 2.76, 46.69], [-8.82, 5.14, 46.8], [-7.12, 3.89, 44.81], [-7.93, 6.41, 44.81], [-5.4, 6.33, 44.81], [-7.12, 0.23, 42.86], [-7.93, 2.75, 42.86], [-8.85, 5.11, 42.86], [-7.12, 3.89, 40.91], [-7.93, 6.41, 40.91], [-5.4, 6.33, 40.91], [-7.12, 0.23, 38.96], [-7.93, 2.75, 38.96], [-8.85, 5.11, 38.96], [-7.12, 3.89, 37.01], [-7.93, 6.41, 37.01], [-5.4, 6.33, 37.01], [-7.11, 0.26, 35.11], [-7.94, 2.74, 35.08], [-8.84, 5.12, 35.05], [-7.15, 3.9, 33.04], [-7.91, 6.42, 33.08], [-5.44, 6.28, 33.25], [-6.96, 0.28, 31.32], [-8.04, 2.82, 31.31], [-8.69, 5.29, 30.93], [-3.58, 5.24, 50.45], [-4.44, 0.37, 50.43], [-5.31, 2.8, 50.85], [-3.67, 1.46, 48.81], [-4.43, 4.04, 48.75], [-1.94, 3.9, 48.63], [-3.65, 5.15, 46.71], [-4.47, 0.32, 46.69], [-5.38, 2.7, 46.8], [-3.67, 1.45, 44.81], [-4.49, 3.97, 44.81], [-1.96, 3.89, 44.81], [-3.67, 5.12, 42.86], [-4.49, 0.3, 42.86], [-5.4, 2.67, 42.86], [-3.67, 1.45, 40.91], [-4.49, 3.97, 40.91], [-1.96, 3.89, 40.91], [-3.67, 5.12, 38.96], [-4.49, 0.3, 38.96], [-5.4, 2.67, 38.96], [-3.67, 1.45, 37.01], [-4.49, 3.97, 37.01], [-1.96, 3.89, 37.01], [-3.64, 5.15, 35.1], [-4.47, 0.31, 35.11], [-5.4, 2.68, 35.04], [-3.73, 1.51, 33.05], [-4.49, 3.98, 33.04], [-1.96, 3.87, 33.17], [-3.77, 5.14, 31.31], [-4.65, 0.24, 31.35], [-5.43, 2.75, 30.99]], "largest_force_eV_per_A": 0.195}, "notes_on_the_results": {"warnings": ["LiB₃O₅'s bare levels, and so the dipole, are those of its partly filled plane, and may be far from a real surface's. So may the line-up, where the crystals hardly bond.", "Alone, the slab of VFeSb has states deep in its gap, as a face that isn't fully reconstructed does. Its bare levels, the dipole and the work may therefore be far from a real surface's, and so may the line-up where the crystals hardly bond.", "The joined cell has next to no gap in r²SCAN, so the offsets depend on how the states there are filled.", "The joined cell has rearranged, moving an atom of O in LiB₃O₅ by 2.8 Å, and another search could end elsewhere."]}, "run_times": ["structure search with the learned potential PET-MAD and D3 (279 atoms): 1,720 s on 16 vCPUs (AMD EPYC).", "r²SCAN+rVV10 potentials and edges of a bulk crystal in our DFT code, 2 runs (3 to 36 atoms): 7 to 8 s each on 16 vCPUs (AMD EPYC, Intel Xeon).", "HSE06 band edges of a bulk crystal in our DFT code (36 atoms): 11 s on 60 vCPUs (AMD EPYC).", "HSE06 band edges of a bulk crystal in our DFT code (3 atoms): 13 s on 16 vCPUs (AMD EPYC).", "r²SCAN+rVV10 relaxation of a slab in our DFT code, 5 runs (99 to 279 atoms): 163 to 2,055 s each on 16 vCPUs (Intel Xeon).", "r²SCAN+rVV10 single point of a slab in our DFT code, 5 runs (99 to 279 atoms): 66 to 559 s each on 16 vCPUs (AMD EPYC, Intel Xeon)."]}